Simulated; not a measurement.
{"formula": "Ra2Nb2O7", "space_group": "Cmc2_1", "property": "orbital make-up of the electronic states", "method": {"name": "r²SCAN, with Löwdin's projections of the states", "program": "our DFT code", "known_error": "In our tests on 61 crystals, our DFT code and VASP agreed within 0.05 eV on a centre and 1 point on a share nine times in ten, but another choice of orbitals often changes a share by 10 to 60% of itself, and typically moves a centre by 0.1 eV, or by 0.3 for an early metal's d and 0.7 for a metal's p."}, "notes": ["Our DFT code projects the states on free atoms' orbitals, made orthogonal by Löwdin's method, and our own script averages over energy, so counts and shares are approximate.", "A shell's centre is the mean energy of the middle 80% of its filled states, over all its element's atoms, and its marks are the means around their 10% and 90% points. Its count includes its share of the bonds, so a formally empty shell has one too.", "What a shell has below the lowest energy that is counted, as in the 2s bands of N, O and F, is left out, so its count can be short.", "Energies are from the valence-band top, and states are counted down to −12 eV. A shell may have gaps between its marks, so its centre is a mean and needn't be a level. Weight in a distant band can pull a mark far out, and the centre too.", "The shares of the highest filled and the lowest empty state are means over any states that are degenerate with them. Those within 0.3 eV can differ, since a flatter band nearby can outweigh that state.", "The rest of the states lies in shells that aren't named, such as most elements' outer s, or in no orbital, as between the atoms. Most metals' empty p shells aren't projected on, so their neighbours' counts and shares take in part of that weight.", "The empty d shell of Ra is projected on for the shares, and not for the counts.", "The d shell of Ra is wide enough to take in part of the neighbours' states, so its weight in the filled states can be too high.", "The values leave out spin–orbit coupling.", "The remaining notes are on the crystal's structure and ground state.", "Nearly all the compounds of Ra from which the hull is built are copies of like elements' compounds, so a missing competing phase is likelier than usual.", "In a wide-gap oxide of Ti, V, Nb, Ta, Mo or W, the gap in r²SCAN is typically 0 to 15% below the measured edge of absorption, by our tests."], "caution": "The crystal's structure or ground state is in some doubt; see the notes after the results.", "structure": {"cell": {"a": 3.996, "b": 27.811, "c": 6.347}, "sites": [["Ra", "4a", 0, 0.0497, 0], ["Ra", "4a", 0, 0.1994, 0.3841], ["Nb", "4a", 0, 0.3358, 0.4132], ["Nb", "4a", 0, 0.4322, 0.988], ["O", "4a", 0, 0.0594, 0.5272], ["O", "4a", 0, 0.1526, 0.9561], ["O", "4a", 0, 0.2869, 0.6115], ["O", "4a", 0, 0.2992, 0.1808], ["O", "4a", 0, 0.386, 0.7847], ["O", "4a", 0, 0.4036, 0.2762], ["O", "4a", 0, 0.4889, 0.8232]], "relaxed_in": "r²SCAN", "starting_structure": "a guess, made by putting other elements into another crystal's structure, with its cell estimated from like compounds, by learned potentials and a fit to DFT's volumes"}, "values": {"filled_shells": {"Nb 4d": {"electrons_per_atom": 2.6, "centre_eV": -3.43, "lower_mark_eV": -4.6, "upper_mark_eV": -2.2}, "O 2p": {"electrons_per_atom": 5.0, "centre_eV": -2.15, "lower_mark_eV": -4.1, "upper_mark_eV": -0.7}}, "shares_within_0.3_eV_of_the_valence_band_top_percent": {"O 2p": 97, "Ra 6d": 1, "the rest": 2}, "shares_within_0.3_eV_of_the_conduction_band_bottom_percent": {"Nb 4d": 78, "O 2p": 18, "Ra 6d": 2, "the rest": 2}, "shares_of_the_highest_filled_state_percent": {"O 2p": 97, "Ra 6d": 1, "the rest": 2}, "shares_of_the_lowest_empty_state_percent": {"Nb 4d": 79, "O 2p": 16, "Ra 6d": 4, "the rest": 1}}, "ground_state": {"method": "r²SCAN", "program": "our DFT code", "energy_above_hull_meV_per_atom": 14, "magnetic_order": "none"}, "notes_on_the_results": {"notes": ["The remaining notes are on the crystal's structure and ground state.", "The crystal's relaxation moved far from the starting structure."]}, "run_times": {"this_property": ["Our DFT code, r²SCAN single point with density of states, 2 runs (22 atoms, 196 k-points, 1,764-point k-mesh for the density of states): 6.3 to 9.7 min each on 16 vCPUs (Intel Xeon).", "Of these, the runs added for the analysis of the shells (methods run: r²SCAN) used 2.6 vCPU-hours.", "Of these, the runs added for the analysis of the band edges (methods run: r²SCAN) used 1.7 vCPU-hours.", "A calculation may also rest on runs that weren't added for it."]}}